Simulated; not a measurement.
{"material": "amorphous Si₇₃Sc₁₉Ti₈ oxynitride with 6% N", "family": "silicate, aluminate and oxynitride glasses", "design": {"Al": 0, "Mg": 0, "Sr": 0, "La": 0, "Y": 0, "Sc": 19, "Ta": 0, "Ti": 8, "nitrogen": 6}, "nominal_atomic_percent": {"Si": 25.62, "Sc": 6.67, "Ti": 2.81, "O": 61.01, "N": 3.89}, "method": "One small cell of this glass, which a learned potential quenched from the melt. r²SCAN in the DFT code relaxed the atoms without spin, in a cell whose volume the potential had set, and HSE06 was run on the result. A gap lies between a cell's highest filled and lowest empty levels at Γ, so tail and defect states count. The formation energy is from the elements' crystals and O₂ and N₂ molecules, with no correction. The quench is many orders of magnitude faster than any real melt's, and the glass has no hydrogen or pores, so a deposited film may be denser or lighter. This composition may crystallise, unmix or lose nitrogen when it is really melted.", "check_against_measurements": "None of these values has been checked against measurements.", "atoms_in_the_cell": {"N": 3, "O": 49, "Sc": 5, "Si": 21, "Ti": 2}, "shows_crystalline_order": false, "formation_energy_ev_per_atom": -2.928, "r2scan_gap_ev": 2.907, "hse06_gap_ev": 4.088, "relaxation": {"converged": true, "steps": 12, "energy_change_ev": -0.162, "largest_force_left_ev_per_angstrom": 0.039}, "structure_from_the_learned_potential": {"cubic_cell_side_angstrom": 10.438, "positions_angstrom": {"N": [[8.502, 5.982, 3.842], [4.589, 7.213, 8.945], [7.055, 7.607, 7.815]], "O": [[7.652, 5.246, 6.318], [10.091, 4.84, 5.853], [1.182, 4.263, 3.802], [4.054, 8.155, 1.129], [4.054, 3.416, 4.655], [1.537, 4.282, 1.199], [8.769, 3.616, 9.107], [8.954, 6.369, 8.539], [9.769, 0.93, 7.452], [6.673, 1.676, 0.745], [7.48, 1.181, 3.114], [2.62, 8.637, 4.946], [6.149, 9.492, 2.013], [9.403, 10.264, 2.214], [9.143, 7.425, 5.973], [5.457, 9.734, 8.174], [1.61, 0.112, 6.464], [4.204, 1.525, 7.795], [0.467, 0.069, 9.739], [0.581, 2.367, 5.567], [2.436, 8.802, 9.695], [7.793, 8.759, 4.213], [10.402, 2.469, 2.323], [6.098, 3.873, 9.547], [4.822, 7.989, 6.299], [0.795, 10.389, 4.002], [2.213, 4.414, 6.195], [2.623, 2.444, 2.639], [3.09, 3.926, 9.505], [9.292, 8.988, 8.42], [7.869, 8.389, 0.075], [6.706, 3.764, 2.366], [6.743, 1.658, 7.973], [4.849, 8.302, 3.717], [10.226, 8.057, 3.444], [2.642, 6.275, 10.434], [5.076, 1.652, 2.965], [3.693, 6.119, 4.808], [8.443, 0.744, 9.757], [2.766, 0.889, 10.409], [0.581, 4.992, 9.331], [1.517, 2.211, 8.069], [8.905, 5.471, 0.555], [1.393, 9.468, 1.581], [5.817, 0.431, 5.793], [6.104, 6.731, 1.918], [4.685, 4.775, 6.897], [8.522, 3.263, 4.544], [3.265, 0.776, 4.535]], "Sc": [[7.595, 5.49, 2.056], [4.777, 5.097, 8.777], [6.338, 10.05, 4.082], [7.765, 10.222, 1.042], [9.39, 1.661, 3.732]], "Si": [[9.583, 0.095, 8.84], [1.916, 4.875, 10.216], [6.466, 2.204, 2.283], [5.32, 8.091, 2.111], [3.735, 2.119, 3.741], [1.288, 3.344, 2.46], [0.759, 1.417, 6.906], [5.423, 8.144, 7.817], [8.89, 7.575, 4.318], [9.403, 5.028, 9.553], [5.581, 0.711, 7.349], [8.219, 7.962, 9.038], [3.482, 7.639, 10.13], [2.111, 10.173, 4.978], [1.774, 10.019, 0.081], [8.151, 6.619, 6.969], [0.24, 9.452, 2.736], [3.96, 7.705, 4.974], [3.727, 4.689, 5.63], [8.637, 4.777, 5.039], [0.911, 3.999, 5.37]], "Ti": [[7.288, 2.523, 9.456], [3.019, 2.061, 9.023]]}}, "structure_relaxed_by_dft": {"cubic_cell_side_angstrom": 10.438, "positions_angstrom": {"N": [[8.485, 5.957, 3.846], [4.66, 7.268, 8.941], [7.103, 7.605, 7.817]], "O": [[7.624, 5.253, 6.323], [10.028, 4.83, 5.917], [1.144, 4.341, 3.873], [4.003, 8.107, 1.134], [3.992, 3.428, 4.721], [1.504, 4.414, 1.286], [8.757, 3.655, 9.075], [9.014, 6.392, 8.529], [9.796, 0.92, 7.445], [6.628, 1.684, 0.69], [7.407, 1.172, 3.06], [2.675, 8.645, 4.944], [6.117, 9.476, 1.987], [9.393, 10.31, 2.225], [9.153, 7.415, 5.958], [5.564, 9.766, 8.162], [1.649, 0.123, 6.423], [4.209, 1.489, 7.781], [0.467, 0.063, 9.752], [0.612, 2.399, 5.596], [2.338, 8.657, 9.701], [7.788, 8.746, 4.22], [10.338, 2.581, 2.357], [6.071, 3.919, 9.581], [4.887, 8.025, 6.289], [0.826, 10.371, 3.973], [2.172, 4.479, 6.272], [2.532, 2.493, 2.683], [3.064, 3.763, 9.611], [9.318, 9.0, 8.409], [7.898, 8.407, 0.075], [6.776, 3.759, 2.308], [6.736, 1.743, 7.93], [4.886, 8.247, 3.702], [10.195, 8.056, 3.425], [2.872, 6.106, 10.263], [5.006, 1.784, 2.877], [3.715, 6.118, 4.869], [8.429, 0.748, 9.736], [2.823, 0.728, 10.374], [0.615, 4.956, 9.344], [1.536, 2.14, 8.109], [8.95, 5.515, 0.539], [1.353, 9.409, 1.574], [5.841, 0.441, 5.767], [6.119, 6.728, 1.848], [4.619, 4.774, 7.002], [8.501, 3.23, 4.577], [3.291, 0.786, 4.49]], "Sc": [[7.616, 5.496, 2.018], [4.667, 5.116, 8.894], [6.341, 10.007, 4.056], [7.747, 10.244, 1.012], [9.31, 1.682, 3.686]], "Si": [[9.583, 0.097, 8.838], [1.933, 4.798, 10.247], [6.43, 2.23, 2.225], [5.318, 8.064, 2.079], [3.703, 2.172, 3.735], [1.232, 3.442, 2.53], [0.785, 1.406, 6.891], [5.491, 8.173, 7.804], [8.883, 7.545, 4.318], [9.431, 5.038, 9.552], [5.62, 0.735, 7.324], [8.251, 7.97, 9.044], [3.517, 7.617, 10.097], [2.149, 10.174, 4.938], [1.751, 9.927, 0.076], [8.184, 6.609, 6.974], [0.209, 9.453, 2.733], [4.012, 7.701, 4.983], [3.693, 4.701, 5.712], [8.6, 4.756, 5.05], [0.88, 4.045, 5.434]], "Ti": [[7.254, 2.593, 9.436], [3.042, 1.954, 9.038]]}}, "run_times": ["a learned potential's quench at 7 K/ps in LAMMPS, 4 melts to a run, 4 runs (399 atoms): 3,670 to 5,503 s each on 4 vCPUs (AMD EPYC).", "a learned potential's quench of 6 small cells in LAMMPS (80 atoms): 176 s on 4 vCPUs (AMD EPYC).", "r²SCAN relaxation, 6 runs (77 to 80 atoms): 37 to 107 s each on 16 vCPUs (AMD EPYC, Intel Xeon).", "r²SCAN single point, 6 runs (77 to 80 atoms): 6 to 16 s each on 16 vCPUs (AMD EPYC, Intel Xeon).", "HSE06 single point, 6 runs (77 to 80 atoms): 17 to 40 s each on 16 vCPUs (Intel Xeon)."]}